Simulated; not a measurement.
{"series": "Reactions with AlH(CH3)2 in the gas: exchange of ligands, by its Al–H, at a precursor's dmap", "what_changes": "the precursor, which may be a fragment of one or the product of its earlier exchanges, and may never have been made", "about": "These values are gathered from the members' own records, and the series may have further members that aren't given here. A pair of members is compared in the methods that have both. The methods disagree on it if two put it in opposite orders, each by more than any stated margin, and it's otherwise too close to tell if one is within that margin. Signs are counted likewise. A percentage is null where the mean size is within the margin. Agreement between methods doesn't show that they're right.", "quantities": [{"quantity": "the reaction's enthalpy at 298 K, in kJ/mol", "methods_and_checks": ["Single points in def2-TZVPD in PySCF, on ωB97X-D3(BJ) structures (or in a few cases ωB97X-V's) that the learned potential OrbMol-v2 proposed, with harmonic thermal terms. Each is one reaction of free molecules in the gas, which was listed by rule, and the pair may react faster in another way. Against measurements on small molecules, ωB97M-V missed three of our five marks. Its reaction enthalpies are off by 7 kJ/mol on average (8%) in 27 cases with no transition metal, which passed, and by 20 (24%) in 14 with one, which missed. Its 16 rates of abstraction are off threefold on average, which passed. Its 12 other rates are off twentyfold, and their changes between like cases by 106%, which missed. The worst are its only two of transition metals: Ti(NMe2)4 with NH3 is ten million times too slow, for no known reason, and Fe(CO)4 with H2, which changes spin, 20,000 times too fast. Its 20 activation energies are off by 7 kJ/mol (42%), which missed. In that order CCSD(T), which lacks that Ti case, is off by 6%, 16%, elevenfold, eightfold and 21%. Four more cases have no calculated rate. Nearly all the rates are of silanes and germanes, and none is of Mo, W, Ru, Rh or Ir, nor of an exchange between centres, a silylation, an addition to an oxo or a transfer of O."], "members": [{"member": "Cu(dmap)2 + AlH(CH3)2 → CuH(dmap) + Al(dmap)(CH3)2 (dmap is 1-dimethylamino-2-propoxide, C5H12NO)", "note": "Its own record has doubts.", "ωB97M-V": -90.3, "PW6B95-D3(BJ)": -89.4, "PBE0-D3(BJ)": -88.6, "r²SCAN-D4": -87.2}, {"member": "Ni(dmap)2 + AlH(CH3)2 → NiH(dmap) + Al(dmap)(CH3)2 (dmap is 1-dimethylamino-2-propoxide, C5H12NO) (NiH(dmap) as a triplet)", "note": "Its own record has doubts.", "ωB97M-V": -62.2, "PW6B95-D3(BJ)": -60.9, "PBE0-D3(BJ)": -68.0, "r²SCAN-D4": -49.4}], "agreement": {"margin": 4.0, "all methods": {"on_each_member's_sign": {"agree": 2, "disagree": 0}, "on_each_pair's_order": {"agree": 1, "disagree": 0}}, "PW6B95-D3(BJ) against ωB97M-V": {"on_each_member's_sign": {"agree": 2, "disagree": 0}, "on_each_pair's_order": {"agree": 1, "disagree": 0}, "mean_difference": 1.1, "mean_absolute_difference_as_percent_of_the_mean_size": 1.4, "mean_absolute_difference_in_changes_between_members_as_percent_of_their_mean_size": 1.4}, "PBE0-D3(BJ) against ωB97M-V": {"on_each_member's_sign": {"agree": 2, "disagree": 0}, "on_each_pair's_order": {"agree": 1, "disagree": 0}, "mean_difference": -2.05, "mean_absolute_difference_as_percent_of_the_mean_size": 4.9, "mean_absolute_difference_in_changes_between_members_as_percent_of_their_mean_size": 26.7}, "r²SCAN-D4 against ωB97M-V": {"on_each_member's_sign": {"agree": 2, "disagree": 0}, "on_each_pair's_order": {"agree": 1, "disagree": 0}, "mean_difference": 7.95, "mean_absolute_difference_as_percent_of_the_mean_size": 10.4, "mean_absolute_difference_in_changes_between_members_as_percent_of_their_mean_size": 34.5}}}]}